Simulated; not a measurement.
{"series": "The wires of Al3Ti (D022) along [100]", "what_changes": "the diameter, and with it the cross-section's shape and any surplus element", "about": "These values are gathered from the members' own records, and the series may have further members that aren't given here. A pair of members is compared in the methods that have both. The methods disagree on it if two put it in opposite orders, each by more than any stated margin, and it's otherwise too close to tell if one is within that margin. Signs are counted likewise. A percentage is null where the mean size is within the margin. Agreement between methods doesn't show that they're right.", "quantities": [{"quantity": "the ballistic conductance per area along [100], in 1/(fΩ m²)", "methods_and_checks": ["Plane-wave DFT in VASP, for perfect, free-standing cuts through the crystal, relaxed in r²SCAN in their shortest repeat, and scaled to each other method's lattice. Sizes are nominal. The ballistic conductance counts the open channels at 300 K, and isn't a resistivity. It hasn't been checked against measurements."], "members": [{"member": "0.46 nm, of Al3Ti", "note": "It has moments in r²SCAN, unlike the bulk in these runs. r²SCAN tends to overestimate a metal's moments, so they may be too large or spurious. The methods differ by over half on the largest moment, which is part of their spread. In r²SCAN it has a gap, so only thermal carriers conduct, and their number is very unsure, as these functionals usually underestimate gaps. The work function is then counted from within that gap. In PBEsol the conductance changes by over half within 0.1 eV of the chemical potential, so a small error in the levels would move it much.", "r²SCAN": 0.0076, "PBEsol": 1.12, "RPBE": 0.783}, {"member": "0.65 nm, of Al6Ti2", "note": "It has moments in r²SCAN, unlike the bulk in these runs. r²SCAN tends to overestimate a metal's moments, so they may be too large or spurious. In r²SCAN the conductance changes by over half within 0.1 eV of the chemical potential, so a small error in the levels would move it much.", "r²SCAN": 0.299, "PBEsol": 0.644, "RPBE": 0.571}, {"member": "0.79 nm, of Al9Ti3", "note": "It has moments in r²SCAN, unlike the bulk in these runs. r²SCAN tends to overestimate a metal's moments, so they may be too large or spurious. In RPBE the conductance changes by over half within 0.1 eV of the chemical potential, so a small error in the levels would move it much.", "r²SCAN": 0.248, "PBEsol": 0.421, "RPBE": 0.246}, {"member": "1.02 nm, of Al15Ti5", "note": "It has moments in r²SCAN, unlike the bulk in these runs. r²SCAN tends to overestimate a metal's moments, so they may be too large or spurious. The methods differ by over half on the largest moment, which is part of their spread. In r²SCAN a start from larger moments didn't settle or gave no result.", "r²SCAN": 0.323, "PBEsol": 0.491, "RPBE": 0.31}, {"member": "1.29 nm, of Al24Ti8", "note": "It has moments in r²SCAN, unlike the bulk in these runs. r²SCAN tends to overestimate a metal's moments, so they may be too large or spurious.", "r²SCAN": 0.317, "PBEsol": 0.362, "RPBE": 0.355}, {"member": "1.58 nm, of Al36Ti12", "note": "It has moments in r²SCAN, unlike the bulk in these runs. r²SCAN tends to overestimate a metal's moments, so they may be too large or spurious. The methods differ by over half on the largest moment, which is part of their spread.", "r²SCAN": 0.326, "PBEsol": 0.372, "RPBE": 0.355}], "agreement": {"margin": 0.02, "all methods": {"on_each_member's_sign": {"agree": 5, "disagree": 0, "too_close_to_tell": 1}, "on_each_pair's_order": {"agree": 2, "disagree": 11, "too_close_to_tell": 2}}, "PBEsol against r²SCAN": {"on_each_member's_sign": {"agree": 5, "disagree": 0, "too_close_to_tell": 1}, "on_each_pair's_order": {"agree": 2, "disagree": 9, "too_close_to_tell": 4}, "mean_difference": 0.315, "mean_absolute_difference_as_percent_of_the_mean_size": 124.3, "mean_absolute_difference_in_changes_between_members_as_percent_of_their_mean_size": 340.0}, "RPBE against r²SCAN": {"on_each_member's_sign": {"agree": 5, "disagree": 0, "too_close_to_tell": 1}, "on_each_pair's_order": {"agree": 4, "disagree": 7, "too_close_to_tell": 4}, "mean_difference": 0.183, "mean_absolute_difference_as_percent_of_the_mean_size": 74.3, "mean_absolute_difference_in_changes_between_members_as_percent_of_their_mean_size": 260.1}}}, {"quantity": "the excess energy over the bulk and any surplus element, for the nominal surface, in J/m²", "methods_and_checks": ["Plane-wave DFT in VASP, for perfect, free-standing cuts through the crystal, relaxed in r²SCAN in their shortest repeat, and scaled to each other method's lattice. Sizes are nominal. The ballistic conductance counts the open channels at 300 K, and isn't a resistivity. It hasn't been checked against measurements."], "members": [{"member": "0.46 nm, of Al3Ti", "note": "It has moments in r²SCAN, unlike the bulk in these runs. r²SCAN tends to overestimate a metal's moments, so they may be too large or spurious. The methods differ by over half on the largest moment, which is part of their spread. In r²SCAN it has a gap, so only thermal carriers conduct, and their number is very unsure, as these functionals usually underestimate gaps. The work function is then counted from within that gap. In PBEsol the conductance changes by over half within 0.1 eV of the chemical potential, so a small error in the levels would move it much.", "r²SCAN": 2.09, "PBEsol": 2.16, "RPBE": 1.8}, {"member": "0.65 nm, of Al6Ti2", "note": "It has moments in r²SCAN, unlike the bulk in these runs. r²SCAN tends to overestimate a metal's moments, so they may be too large or spurious. In r²SCAN the conductance changes by over half within 0.1 eV of the chemical potential, so a small error in the levels would move it much.", "r²SCAN": 2.05, "PBEsol": 2.11, "RPBE": 1.76}, {"member": "0.79 nm, of Al9Ti3", "note": "It has moments in r²SCAN, unlike the bulk in these runs. r²SCAN tends to overestimate a metal's moments, so they may be too large or spurious. In RPBE the conductance changes by over half within 0.1 eV of the chemical potential, so a small error in the levels would move it much.", "r²SCAN": 2.11, "PBEsol": 2.21, "RPBE": 1.84}, {"member": "1.02 nm, of Al15Ti5", "note": "It has moments in r²SCAN, unlike the bulk in these runs. r²SCAN tends to overestimate a metal's moments, so they may be too large or spurious. The methods differ by over half on the largest moment, which is part of their spread. In r²SCAN a start from larger moments didn't settle or gave no result.", "r²SCAN": 1.98, "PBEsol": 2.04, "RPBE": 1.7}, {"member": "1.29 nm, of Al24Ti8", "note": "It has moments in r²SCAN, unlike the bulk in these runs. r²SCAN tends to overestimate a metal's moments, so they may be too large or spurious.", "r²SCAN": 2.08, "PBEsol": 2.15, "RPBE": 1.81}, {"member": "1.58 nm, of Al36Ti12", "note": "It has moments in r²SCAN, unlike the bulk in these runs. r²SCAN tends to overestimate a metal's moments, so they may be too large or spurious. The methods differ by over half on the largest moment, which is part of their spread.", "r²SCAN": 2.15, "PBEsol": 2.18, "RPBE": 1.84}], "agreement": {"margin": 0.03, "all methods": {"on_each_member's_sign": {"agree": 6, "disagree": 0}, "on_each_pair's_order": {"agree": 8, "disagree": 0, "too_close_to_tell": 7}}, "PBEsol against r²SCAN": {"on_each_member's_sign": {"agree": 6, "disagree": 0}, "on_each_pair's_order": {"agree": 8, "disagree": 0, "too_close_to_tell": 7}, "mean_difference": 0.065, "mean_absolute_difference_as_percent_of_the_mean_size": 3.1, "mean_absolute_difference_in_changes_between_members_as_percent_of_their_mean_size": 37.5}, "RPBE against r²SCAN": {"on_each_member's_sign": {"agree": 6, "disagree": 0}, "on_each_pair's_order": {"agree": 9, "disagree": 0, "too_close_to_tell": 6}, "mean_difference": -0.285, "mean_absolute_difference_as_percent_of_the_mean_size": 13.7, "mean_absolute_difference_in_changes_between_members_as_percent_of_their_mean_size": 26.0}}}]}